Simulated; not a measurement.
{"formula": "Y2NiCu", "space_group": "Amm2", "property": "Bader charges", "method": {"name": "r²SCAN, with Bader's analysis of the density", "program": "our DFT code", "known_error": "In our tests on over 100 crystals, our DFT code's and VASP's mean charges of an element differed by 0.01 e in the median, and by about 0.3 e at most, in perchlorates, where our DFT code's match a calculation with all the electrons."}, "notes": ["A Bader charge is not an oxidation state: in a salt it's usually smaller, and in an alloy it also counts how the atoms share the space.", "Our own script averages the atoms' charges, and gives any maximum of the density on a bond between two like atoms of a non-metal or metalloid to those atoms.", "Electrons between the atoms, as in an electride, count as an atom's unless the density has a maximum there."], "caution": "The crystal's structure or ground state is in some doubt; see the notes after the results.", "structure": {"cell": {"a": 4.345, "b": 3.752, "c": 10.182}, "sites": [["Y", "2a", 0, 0, 0], ["Y", "2b", 0.5, 0, 0.2774], ["Ni", "2a", 0, 0, 0.7085], ["Cu", "2b", 0.5, 0, 0.569]], "relaxed_in": "r²SCAN", "starting_structure": "a guess, made by putting other elements into another crystal's structure, and relaxing or resizing it with learned potentials"}, "values": {"mean_charges_e": {"Y": 1.49, "Ni": -1.57, "Cu": -1.41}, "mean_basin_volumes_Å3": {"Y": 17.3, "Ni": 24.6, "Cu": 23.8}}, "ground_state": {"method": "r²SCAN", "program": "our DFT code", "energy_above_hull_meV_per_atom": 5, "magnetic_order": "none"}, "notes_on_the_results": {"notes": ["The remaining notes are on the crystal's structure and ground state.", "Learned potentials relaxed some other structures of this formula and put them higher, and DFT didn't calculate them, so one may still be lower."]}, "run_times": {"this_property": ["Our DFT code, r²SCAN single point with Bader charges (4 atoms, 2,808 k-points): 67 s on 4 vCPUs (AMD EPYC)."]}}